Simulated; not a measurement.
{"series": "Thermal ALD from Ru(dmbd)(CO)3 and Al(C2H5)3", "what_changes": "the film or its face", "about": "These values are gathered from the members' own records, and the series may have further members that aren't given here. A pair of members is compared in the methods that have both. The methods disagree on it if two put it in opposite orders, each by more than any stated margin, and it's otherwise too close to tell if one is within that margin. Signs are counted likewise. A percentage is null where the mean size is within the margin. Agreement between methods doesn't show that they're right.", "quantities": [{"quantity": "the lowest temperature at which one dose of the precursor by itself leaves a C atom a nm² in broken ligands, in K", "methods_and_checks": ["Our own mean-field simulations of thermal ALD on one face of the film, every 25 °C from 50 to 650 °C, with rate constants from plane-wave DFT: rev-vdW-DF2's structures and vibrations, and each functional's single points. Doses are 10 Pa of the precursor for 2 s and 100 Pa of each co-reactant for 10 s. optB88-vdW is close kin to rev-vdW-DF2, and RPBE has no dispersion, which can give a molecule a false barrier to landing. The model has only the film's own surface and buries free carbon only where a quantity says so, so it can miss the decomposition that ends a real window. It assumes that by-products never return, so that an uphill cycle can run, that a dose of Si or B limits itself, and that just one layer of a compound film can react in a cycle, and mixes freely. It also assumes that H and a co-reactant's own species don't crowd the precursor's, though in DFT's layers they do. Many windows rest on that, so a note gives rev-vdW-DF2's value with shared crowding where it differs. Each cycle has its own list of steps, whose choice can change a carbon-bearing precursor's growth hundreds of times, and decide whether there is any. A full layer can jam, since a step's products need their whole size in it, which can give a false lack of growth. Growth can be very sensitive to those sizes: making one residue 7% smaller cut one cycle's a hundredfold, and giving fragments that differ only in H their own sizes, in place of one, moved some onsets by over 200 K, in several functionals alike. Growth counts as the film's where it's near its composition, the precursor doesn't go on depositing with its residues, and no one foreign solid stays favoured, with over one atom a nm² of its foreign elements on the face, through all the doses (in unlimited growth, the precursor's) of the last cycle, or of most of the last ones where they swing. One usually is after some dose, so a real film may be impure. Growth doesn't count as self-limited where a longer dose of the precursor, or of a co-reactant with Al or Zn, was found to raise the deposit steeply, to several layers. All four functionals put every checked deposition from a halide, a carbonyl or RuO4 too far uphill, by about half of its enthalpy's mean size, so a lack of growth, or etching, may be false even where they agree. This model missed our pass mark against published processes (70% of each outcome right, and temperatures within 50 K, better than guessing their median and 75% in order). So did an earlier version, whose cases guided its changes. It ran at its own doses, on flat faces, and is fitted to no case, but wasn't built blind to any. Growth counted, self-limited or not, at any temperature that the paper tried, unless one foreign solid stayed favoured. The figures are rev-vdW-DF2's. Its new cases are too few for a pass. Of 6 processes that grew the metal, it grew it in 3, but all of those are just old cases with one more dose. In 6 that grew an oxide or a nitride, it grew no metal, but nothing else either. For 7 precursors, its temperatures of decomposition were a mean 219 K from the published ones (42% of the absolute temperature; +162 K with its sign), or 120 K (23%; +40 K) if their carbon can become graphite, against 85 K for guessing their median. Many of the published ones are only upper bounds, and one is disputed. On the old cases, which are no test of the changes, it grew the metal in 19 of the 24 that did (RPBE in 4, and rev-vdW-DF2 in 2 if every adsorbate crowds every other), and wrongly in 3 of the 11 that didn't. It was off by 78 K (16%; +58 K) in 18 lowest reported temperatures of growth, against 47 K for guessing, and by 267 K (50%; +255 K) in 8 of decomposition, or 126 K (24%; +37 K) with graphite, against 86 K. Temperatures outside 50 to 650 °C count as those ends, and without graphite 9 of the 15 precursors didn't decompose below 650 °C. Most of the processes that grew the metal burn the ligands of Ru, Rh or Ir, and none confirms the model's growth from a chloride, or of a silicide or an aluminide. The model also missed our pass mark on published processes for Co, Cu, Ni, Pt, W and four nitrides, with no silicide or aluminide among them. They were listed beforehand, but the model was then changed after runs on closely related cycles, and a few weren't calculated. In rev-vdW-DF2 it grew the metal in 13 of 15 that did (7 if every adsorbate crowds every other, and 4 in RPBE), though two of those were only a Cu precursor's own decomposition. The count stayed at 13 until more of nitrogen's steps were added, which made it 14, but that came after these results had been seen, so the gain is no test. It grew the metal in just 2 of 12 more that had been set aside as poorer tests. It grew a conducting nitride in 2 of 10 that did, and only from 450 °C. Of 28 that gave an oxide, another nitride or nothing, it wrongly grew the conductor in 11 (4 with that crowding), and nothing in 14. With O₂ or O₃ as the only co-reactant, all 12 processes of Co, Cu, Ni and W really gave oxides, but it gave the metal in 7. It was off by a mean 122 K (23% of the absolute temperature; +89 K with its sign) in 11 lowest reported temperatures of growth, most of all on the nitrides, against 79 K for guessing their median. In 11 temperatures of decomposition, many only bounds and none on Cu or Ni, it was off by 264 K (51%; +264 K), or 135 K (26%; +84 K) with graphite, against 66 K. Those figures count as 650 °C the 2 that didn't grow below that, and the 7 that didn't decompose (1 with graphite)."], "members": [{"member": "RuAl(100)", "note": "None up to 923 K in RPBE. Any metal from the precursor by itself grows at this compound face's rates, though it would soon cover the face, so such growth may be false. The precursor's carbon has no sink in the model's main runs, so any that stays shuts the face, and limits the growth by assumption. A lack of deposition by the precursor alone, or a window's upper end, is therefore no sign that it's stable. In the other limit, if its carbon can also become graphite with no barrier, which may be too easy, the precursor alone first goes on depositing at 425 °C in rev-vdW-DF2. Only bare C atoms and chains become graphite, so any other fragments can jam the face, and delay that by over 100 K."}, {"member": "RuAl(110)", "note": "The precursor's carbon has no sink in the model's main runs, so any that stays shuts the face, and limits the growth by assumption. A lack of deposition by the precursor alone, or a window's upper end, is therefore no sign that it's stable. In the other limit, if its carbon can also become graphite with no barrier, which may be too easy, the precursor alone first goes on depositing at 175 °C in rev-vdW-DF2. Only bare C atoms and chains become graphite, so any other fragments can jam the face, and delay that by over 100 K.", "rev-vdW-DF2": 423.0, "r²SCAN+rVV10": 423.0, "optB88-vdW": 448.0, "RPBE": 398.0}]}, {"quantity": "the lowest temperature at which the precursor by itself goes on depositing if its carbon can also become graphite with no barrier, in K", "methods_and_checks": ["Our own mean-field simulations of thermal ALD on one face of the film, every 25 °C from 50 to 650 °C, with rate constants from plane-wave DFT: rev-vdW-DF2's structures and vibrations, and each functional's single points. Doses are 10 Pa of the precursor for 2 s and 100 Pa of each co-reactant for 10 s. optB88-vdW is close kin to rev-vdW-DF2, and RPBE has no dispersion, which can give a molecule a false barrier to landing. The model has only the film's own surface and buries free carbon only where a quantity says so, so it can miss the decomposition that ends a real window. It assumes that by-products never return, so that an uphill cycle can run, that a dose of Si or B limits itself, and that just one layer of a compound film can react in a cycle, and mixes freely. It also assumes that H and a co-reactant's own species don't crowd the precursor's, though in DFT's layers they do. Many windows rest on that, so a note gives rev-vdW-DF2's value with shared crowding where it differs. Each cycle has its own list of steps, whose choice can change a carbon-bearing precursor's growth hundreds of times, and decide whether there is any. A full layer can jam, since a step's products need their whole size in it, which can give a false lack of growth. Growth can be very sensitive to those sizes: making one residue 7% smaller cut one cycle's a hundredfold, and giving fragments that differ only in H their own sizes, in place of one, moved some onsets by over 200 K, in several functionals alike. Growth counts as the film's where it's near its composition, the precursor doesn't go on depositing with its residues, and no one foreign solid stays favoured, with over one atom a nm² of its foreign elements on the face, through all the doses (in unlimited growth, the precursor's) of the last cycle, or of most of the last ones where they swing. One usually is after some dose, so a real film may be impure. Growth doesn't count as self-limited where a longer dose of the precursor, or of a co-reactant with Al or Zn, was found to raise the deposit steeply, to several layers. All four functionals put every checked deposition from a halide, a carbonyl or RuO4 too far uphill, by about half of its enthalpy's mean size, so a lack of growth, or etching, may be false even where they agree. This model missed our pass mark against published processes (70% of each outcome right, and temperatures within 50 K, better than guessing their median and 75% in order). So did an earlier version, whose cases guided its changes. It ran at its own doses, on flat faces, and is fitted to no case, but wasn't built blind to any. Growth counted, self-limited or not, at any temperature that the paper tried, unless one foreign solid stayed favoured. The figures are rev-vdW-DF2's. Its new cases are too few for a pass. Of 6 processes that grew the metal, it grew it in 3, but all of those are just old cases with one more dose. In 6 that grew an oxide or a nitride, it grew no metal, but nothing else either. For 7 precursors, its temperatures of decomposition were a mean 219 K from the published ones (42% of the absolute temperature; +162 K with its sign), or 120 K (23%; +40 K) if their carbon can become graphite, against 85 K for guessing their median. Many of the published ones are only upper bounds, and one is disputed. On the old cases, which are no test of the changes, it grew the metal in 19 of the 24 that did (RPBE in 4, and rev-vdW-DF2 in 2 if every adsorbate crowds every other), and wrongly in 3 of the 11 that didn't. It was off by 78 K (16%; +58 K) in 18 lowest reported temperatures of growth, against 47 K for guessing, and by 267 K (50%; +255 K) in 8 of decomposition, or 126 K (24%; +37 K) with graphite, against 86 K. Temperatures outside 50 to 650 °C count as those ends, and without graphite 9 of the 15 precursors didn't decompose below 650 °C. Most of the processes that grew the metal burn the ligands of Ru, Rh or Ir, and none confirms the model's growth from a chloride, or of a silicide or an aluminide. The model also missed our pass mark on published processes for Co, Cu, Ni, Pt, W and four nitrides, with no silicide or aluminide among them. They were listed beforehand, but the model was then changed after runs on closely related cycles, and a few weren't calculated. In rev-vdW-DF2 it grew the metal in 13 of 15 that did (7 if every adsorbate crowds every other, and 4 in RPBE), though two of those were only a Cu precursor's own decomposition. The count stayed at 13 until more of nitrogen's steps were added, which made it 14, but that came after these results had been seen, so the gain is no test. It grew the metal in just 2 of 12 more that had been set aside as poorer tests. It grew a conducting nitride in 2 of 10 that did, and only from 450 °C. Of 28 that gave an oxide, another nitride or nothing, it wrongly grew the conductor in 11 (4 with that crowding), and nothing in 14. With O₂ or O₃ as the only co-reactant, all 12 processes of Co, Cu, Ni and W really gave oxides, but it gave the metal in 7. It was off by a mean 122 K (23% of the absolute temperature; +89 K with its sign) in 11 lowest reported temperatures of growth, most of all on the nitrides, against 79 K for guessing their median. In 11 temperatures of decomposition, many only bounds and none on Cu or Ni, it was off by 264 K (51%; +264 K), or 135 K (26%; +84 K) with graphite, against 66 K. Those figures count as 650 °C the 2 that didn't grow below that, and the 7 that didn't decompose (1 with graphite)."], "members": [{"member": "RuAl(100)", "note": "No temperature can be given in RPBE. Any metal from the precursor by itself grows at this compound face's rates, though it would soon cover the face, so such growth may be false. The precursor's carbon has no sink in the model's main runs, so any that stays shuts the face, and limits the growth by assumption. A lack of deposition by the precursor alone, or a window's upper end, is therefore no sign that it's stable. In the other limit, if its carbon can also become graphite with no barrier, which may be too easy, the precursor alone first goes on depositing at 425 °C in rev-vdW-DF2. Only bare C atoms and chains become graphite, so any other fragments can jam the face, and delay that by over 100 K.", "rev-vdW-DF2": 698.0, "r²SCAN+rVV10": 773.0, "optB88-vdW": 698.0}, {"member": "RuAl(110)", "note": "The precursor's carbon has no sink in the model's main runs, so any that stays shuts the face, and limits the growth by assumption. A lack of deposition by the precursor alone, or a window's upper end, is therefore no sign that it's stable. In the other limit, if its carbon can also become graphite with no barrier, which may be too easy, the precursor alone first goes on depositing at 175 °C in rev-vdW-DF2. Only bare C atoms and chains become graphite, so any other fragments can jam the face, and delay that by over 100 K.", "rev-vdW-DF2": 448.0, "r²SCAN+rVV10": 473.0, "optB88-vdW": 448.0, "RPBE": 523.0}], "agreement": {"margin": 25.0, "all methods but RPBE": {"on_each_member's_sign": {"agree": 2, "disagree": 0}, "on_each_pair's_order": {"agree": 1, "disagree": 0}}, "all methods": {"on_each_member's_sign": {"agree": 2, "disagree": 0}, "on_each_pair's_order": {"agree": 1, "disagree": 0}}, "r²SCAN+rVV10 against rev-vdW-DF2": {"on_each_member's_sign": {"agree": 2, "disagree": 0}, "on_each_pair's_order": {"agree": 1, "disagree": 0}, "mean_difference": 50.0, "mean_absolute_difference_as_percent_of_the_mean_size": 8.7, "mean_absolute_difference_in_changes_between_members_as_percent_of_their_mean_size": 20.0}, "optB88-vdW against rev-vdW-DF2": {"on_each_member's_sign": {"agree": 2, "disagree": 0}, "on_each_pair's_order": {"agree": 1, "disagree": 0}, "mean_difference": 0.0, "mean_absolute_difference_as_percent_of_the_mean_size": 0.0, "mean_absolute_difference_in_changes_between_members_as_percent_of_their_mean_size": 0.0}}}, {"quantity": "the width of the film's window of self-limited growth up to 400 °C, in K (25 for each temperature in it)", "methods_and_checks": ["Our own mean-field simulations of thermal ALD on one face of the film, every 25 °C from 50 to 650 °C, with rate constants from plane-wave DFT: rev-vdW-DF2's structures and vibrations, and each functional's single points. Doses are 10 Pa of the precursor for 2 s and 100 Pa of each co-reactant for 10 s. optB88-vdW is close kin to rev-vdW-DF2, and RPBE has no dispersion, which can give a molecule a false barrier to landing. The model has only the film's own surface and buries free carbon only where a quantity says so, so it can miss the decomposition that ends a real window. It assumes that by-products never return, so that an uphill cycle can run, that a dose of Si or B limits itself, and that just one layer of a compound film can react in a cycle, and mixes freely. It also assumes that H and a co-reactant's own species don't crowd the precursor's, though in DFT's layers they do. Many windows rest on that, so a note gives rev-vdW-DF2's value with shared crowding where it differs. Each cycle has its own list of steps, whose choice can change a carbon-bearing precursor's growth hundreds of times, and decide whether there is any. A full layer can jam, since a step's products need their whole size in it, which can give a false lack of growth. Growth can be very sensitive to those sizes: making one residue 7% smaller cut one cycle's a hundredfold, and giving fragments that differ only in H their own sizes, in place of one, moved some onsets by over 200 K, in several functionals alike. Growth counts as the film's where it's near its composition, the precursor doesn't go on depositing with its residues, and no one foreign solid stays favoured, with over one atom a nm² of its foreign elements on the face, through all the doses (in unlimited growth, the precursor's) of the last cycle, or of most of the last ones where they swing. One usually is after some dose, so a real film may be impure. Growth doesn't count as self-limited where a longer dose of the precursor, or of a co-reactant with Al or Zn, was found to raise the deposit steeply, to several layers. All four functionals put every checked deposition from a halide, a carbonyl or RuO4 too far uphill, by about half of its enthalpy's mean size, so a lack of growth, or etching, may be false even where they agree. This model missed our pass mark against published processes (70% of each outcome right, and temperatures within 50 K, better than guessing their median and 75% in order). So did an earlier version, whose cases guided its changes. It ran at its own doses, on flat faces, and is fitted to no case, but wasn't built blind to any. Growth counted, self-limited or not, at any temperature that the paper tried, unless one foreign solid stayed favoured. The figures are rev-vdW-DF2's. Its new cases are too few for a pass. Of 6 processes that grew the metal, it grew it in 3, but all of those are just old cases with one more dose. In 6 that grew an oxide or a nitride, it grew no metal, but nothing else either. For 7 precursors, its temperatures of decomposition were a mean 219 K from the published ones (42% of the absolute temperature; +162 K with its sign), or 120 K (23%; +40 K) if their carbon can become graphite, against 85 K for guessing their median. Many of the published ones are only upper bounds, and one is disputed. On the old cases, which are no test of the changes, it grew the metal in 19 of the 24 that did (RPBE in 4, and rev-vdW-DF2 in 2 if every adsorbate crowds every other), and wrongly in 3 of the 11 that didn't. It was off by 78 K (16%; +58 K) in 18 lowest reported temperatures of growth, against 47 K for guessing, and by 267 K (50%; +255 K) in 8 of decomposition, or 126 K (24%; +37 K) with graphite, against 86 K. Temperatures outside 50 to 650 °C count as those ends, and without graphite 9 of the 15 precursors didn't decompose below 650 °C. Most of the processes that grew the metal burn the ligands of Ru, Rh or Ir, and none confirms the model's growth from a chloride, or of a silicide or an aluminide. The model also missed our pass mark on published processes for Co, Cu, Ni, Pt, W and four nitrides, with no silicide or aluminide among them. They were listed beforehand, but the model was then changed after runs on closely related cycles, and a few weren't calculated. In rev-vdW-DF2 it grew the metal in 13 of 15 that did (7 if every adsorbate crowds every other, and 4 in RPBE), though two of those were only a Cu precursor's own decomposition. The count stayed at 13 until more of nitrogen's steps were added, which made it 14, but that came after these results had been seen, so the gain is no test. It grew the metal in just 2 of 12 more that had been set aside as poorer tests. It grew a conducting nitride in 2 of 10 that did, and only from 450 °C. Of 28 that gave an oxide, another nitride or nothing, it wrongly grew the conductor in 11 (4 with that crowding), and nothing in 14. With O₂ or O₃ as the only co-reactant, all 12 processes of Co, Cu, Ni and W really gave oxides, but it gave the metal in 7. It was off by a mean 122 K (23% of the absolute temperature; +89 K with its sign) in 11 lowest reported temperatures of growth, most of all on the nitrides, against 79 K for guessing their median. In 11 temperatures of decomposition, many only bounds and none on Cu or Ni, it was off by 264 K (51%; +264 K), or 135 K (26%; +84 K) with graphite, against 66 K. Those figures count as 650 °C the 2 that didn't grow below that, and the 7 that didn't decompose (1 with graphite)."], "members": [{"member": "RuAl(100)", "note": "Any metal from the precursor by itself grows at this compound face's rates, though it would soon cover the face, so such growth may be false. The precursor's carbon has no sink in the model's main runs, so any that stays shuts the face, and limits the growth by assumption. A lack of deposition by the precursor alone, or a window's upper end, is therefore no sign that it's stable. In the other limit, if its carbon can also become graphite with no barrier, which may be too easy, the precursor alone first goes on depositing at 425 °C in rev-vdW-DF2. Only bare C atoms and chains become graphite, so any other fragments can jam the face, and delay that by over 100 K.", "rev-vdW-DF2": 0.0, "r²SCAN+rVV10": 0.0, "optB88-vdW": 0.0, "RPBE": 0.0}, {"member": "RuAl(110)", "note": "The precursor's carbon has no sink in the model's main runs, so any that stays shuts the face, and limits the growth by assumption. A lack of deposition by the precursor alone, or a window's upper end, is therefore no sign that it's stable. In the other limit, if its carbon can also become graphite with no barrier, which may be too easy, the precursor alone first goes on depositing at 175 °C in rev-vdW-DF2. Only bare C atoms and chains become graphite, so any other fragments can jam the face, and delay that by over 100 K.", "rev-vdW-DF2": 0.0, "r²SCAN+rVV10": 0.0, "optB88-vdW": 0.0, "RPBE": 0.0}], "agreement": {"margin": 25.0, "all methods but RPBE": {"on_each_member's_sign": {"agree": 0, "disagree": 0, "too_close_to_tell": 2}, "on_each_pair's_order": {"agree": 0, "disagree": 0, "too_close_to_tell": 1}}, "all methods": {"on_each_member's_sign": {"agree": 0, "disagree": 0, "too_close_to_tell": 2}, "on_each_pair's_order": {"agree": 0, "disagree": 0, "too_close_to_tell": 1}}, "r²SCAN+rVV10 against rev-vdW-DF2": {"on_each_member's_sign": {"agree": 0, "disagree": 0, "too_close_to_tell": 2}, "on_each_pair's_order": {"agree": 0, "disagree": 0, "too_close_to_tell": 1}, "mean_difference": 0.0, "mean_absolute_difference_as_percent_of_the_mean_size": null, "mean_absolute_difference_in_changes_between_members_as_percent_of_their_mean_size": null}, "optB88-vdW against rev-vdW-DF2": {"on_each_member's_sign": {"agree": 0, "disagree": 0, "too_close_to_tell": 2}, "on_each_pair's_order": {"agree": 0, "disagree": 0, "too_close_to_tell": 1}, "mean_difference": 0.0, "mean_absolute_difference_as_percent_of_the_mean_size": null, "mean_absolute_difference_in_changes_between_members_as_percent_of_their_mean_size": null}, "RPBE against rev-vdW-DF2": {"on_each_member's_sign": {"agree": 0, "disagree": 0, "too_close_to_tell": 2}, "on_each_pair's_order": {"agree": 0, "disagree": 0, "too_close_to_tell": 1}, "mean_difference": 0.0, "mean_absolute_difference_as_percent_of_the_mean_size": null, "mean_absolute_difference_in_changes_between_members_as_percent_of_their_mean_size": null}}}]}